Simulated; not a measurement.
{"property": "nucleation of a metal on a surface: a small cluster", "metal": "Co", "atoms": 3, "substrate": "Si(100)-(2×1), with one H on each dimer atom", "series": ["Co clusters on Si(100)-(2×1), with one H on each dimer atom, by the number of atoms", "Clusters of 3 atoms on Si(100)-(2×1), with one H on each dimer atom, by the metal", "Clusters of 3 Co atoms, by the substrate"], "slab": "The slab was cut from the bulk crystal, with 7 atomic layers and an H-capped back. The lowest 2 layers and their H are held. Its cell has 80 atoms. This is the flat monohydride, whereas a wafer that was last cleaned in HF is rougher and richer in H.", "method": "Plane-wave PAW DFT, with a dipole correction, a 2×2 k-mesh shifted off Γ and 0.03 eV of Gaussian smearing, from which the energies are extrapolated to none. r²SCAN+rVV10 (cutoff 510 eV) chose the structures. PBEsol (510 eV) and rev-vdW-DF2 (510 eV) relaxed those again wherever they give a value, with no wider search. All are on r²SCAN+rVV10's lattice. In the DFT code each final energy had a search for lower electronic states with collinear spins, which doesn't try every magnetic order. There is no spin–orbit, zero-point or thermal term, and no vibrations were calculated. The free atom is in each method's lowest state, which needn't be the real atom's.", "search": "The learned potentials PET-MAD-S v1.6.0 and PET-OMat-S v1.0.0 (with D3) and a third one relaxed 530 random, grown and altered starts, and any that split or came within 4.3 Å of its periodic image was dropped. r²SCAN+rVV10 at 450 eV on a 1×1 k-mesh shifted off Γ began to relax 9 of their low structures, and went on with 3, of which 1 had the full settings. A potential also chose some of the relaxations' steps, but every structure here ends on DFT's own forces (at most 0.06 eV/Å, or 0.08 in the other relaxed methods).", "definitions": "On the learned potentials most of this metal's clusters break bonds of this surface, so flat and heaped ones aren't compared. The energies are of the lowest structure that was met by relaxing clusters onto the surface, and include any reaction, so the binding against free atoms is only a lower bound. A positive binding is a gain.", "known_errors": "This method missed our own marks against measurements. In r²SCAN+rVV10, dimers' binding on metals had a median error of 47% (0.09 eV; always guessing the measured median gives 34%), too strong in 6 of 14, with the right sign in 10 of 11 changes over 0.1 eV. Lone atoms' binding, nearly all on metals, had a median error of 26% (0.53 eV; always guessing the measured median gives 15%), too strong in 21 of 26, with the right sign in 48 of 62 changes over 0.1 eV. Whether the flat cluster of six is the lower gave the observed wetting in 50 of 59 pairs, and wrongly said 'wets' in 9 and 'does not wet' in 0, while guessing that metals alone are wetted gets 50. No nitride, silica or passivated face was among these. A search of twice the effort from another seed, on 5 random pairs of this sort, ended over 0.1 eV lower for 3 of 10 structures and as much higher for 1 (by at most 0.6 eV, or 4% of that one's binding against free atoms).", "doubts": ["Some of these results are doubtful; see the notes after them."], "energies_eV": {"binding per atom, against lone adatoms": {"r²SCAN+rVV10": 0.2, "PBEsol": 0.08, "rev-vdW-DF2": 0.19}, "energy per atom over the bulk metal": {"r²SCAN+rVV10": 1.21, "PBEsol": 0.81, "rev-vdW-DF2": 1.08}, "binding per atom, against free atoms": {"r²SCAN+rVV10": 3.69, "PBEsol": 5.01, "rev-vdW-DF2": 4.1}}, "agreement_on_the_sign": {"binding per atom, against lone adatoms": "all 3 methods agree"}, "structures_in_r²SCAN+rVV10": {"surface_cell_ang": [[10.87, 0.0], [0.0, 10.87]], "lowest": {"shape": "planar", "distances_between_neighbours_ang": [2.66, 2.77], "each_atom's_nearest_in_the_slab_ang": ["Si 2.20, Si 2.30, Si 2.36, Si 2.47, Si 2.48", "Si 2.32, Si 2.34, Si 2.36, Si 2.39, Si 2.39, Si 2.44", "Si 2.19, Si 2.25, Si 2.27, Si 2.28, Si 2.30, Si 2.40"], "heights_over_the_clean_slab's_highest_atom_but_H_ang": [-1.84, -1.66, -0.44], "slab_bonds_parted": {"Si–Si": 1}, "largest_move_of_a_slab_atom_but_H_ang": 1.08, "bader_charge_e": -0.88, "atoms'_Hirshfeld_moments_muB": [1.2, 1.2, 0.5], "moment_of_the_cell_muB": 3.0, "highest_filled_and_lowest_empty_level_on_the_mesh_from_the_vacuum_eV": [-4.68, -4.28], "binding_within_the_cluster_lifted_off_and_frozen_eV": 2.94, "binding_of_that_frozen_cluster_to_the_slab_eV": 8.13, "distance_to_its_periodic_image_ang": 6.7, "atoms_from_its_middle_ang": ["Co 0.06 0.39 -0.53", "Co 2.26 -1.08 -0.34", "Co -2.32 0.69 0.87"], "nearest_slab_atoms_ang": ["Si -2.25 0.78 -1.32", "Si -0.81 -1.02 0.93", "Si -3.73 2.24 0.06", "Si -0.26 1.39 1.52", "Si -3.04 -1.38 1.54", "Si 3.04 0.96 -1.13", "Si 0.20 -1.89 -1.14", "Si 1.71 -3.34 0.07", "Si 1.65 -0.46 -2.57", "Si 4.53 -0.50 0.13", "Si -4.65 0.53 1.42", "Si 3.51 -2.35 1.32", "Si 1.51 2.32 0.05", "Si -1.98 3.10 1.41", "Si -1.05 2.24 -2.70", "H 3.14 -2.00 2.72", "H -3.03 -1.86 2.96", "Si 0.28 3.65 -1.42"]}}, "lone_adatom": {"binding_against_the_free_atom_eV": {"r²SCAN+rVV10": 3.49, "PBEsol": 4.93, "rev-vdW-DF2": 3.91}, "in_r²SCAN+rVV10": {"each_atom's_nearest_in_the_slab_ang": ["Si 2.13, Si 2.13, Si 2.24, Si 2.34, Si 2.34, Si 2.34"], "heights_over_the_clean_slab's_highest_atom_but_H_ang": [-0.49], "largest_move_of_a_slab_atom_but_H_ang": 0.18, "bader_charge_e": -0.76, "atoms'_Hirshfeld_moments_muB": [0.5], "moment_of_the_cell_muB": 1.0, "highest_filled_and_lowest_empty_level_on_the_mesh_from_the_vacuum_eV": [-4.89, -4.34]}}, "free_atom's_unpaired_electrons": {"r²SCAN+rVV10": 3.0, "PBEsol": 3.0, "rev-vdW-DF2": 3.0, "HSE06+D3(BJ)": 3.0}, "bulk_metal_cohesive_energy_eV": {"r²SCAN+rVV10": 4.89, "PBEsol": 5.82, "rev-vdW-DF2": 5.17}, "fcc_Co_over_the_hcp_that_is_the_reference_eV": {"r²SCAN+rVV10": -0.04, "PBEsol": 0.02, "rev-vdW-DF2": 0.02}, "clean_slab_in_r²SCAN+rVV10": {"band_edges_from_the_vacuum_on_a_2x2_mesh_through_Gamma_eV": [-5.19, -3.77]}, "other_runs": "Those of the lone adatom, the clean slab and the other references are in this pair's record of two atoms, and each smaller cluster's in its own.", "notes_on_the_results": {"doubts": ["An atom of the lowest cluster of 2 lies 1.8 Å below the slab's highest atom but H, and so in the surface or a hollow of it.", "An atom of the lowest cluster lies 1.8 Å below the slab's highest atom but H, and so in the surface or a hollow of it.", "On the learned potentials, bonds of the slab parted under 100% of the clusters of four that were let down on it. Such structures are many, so a lower one may well have been missed, for the lone adatom too."]}, "run_times": ["relaxations with a learned potential, and not DFT, 2 runs (83 atoms): 3 to 15 s each on one shared H100.", "search for a cluster's structures on the learned potential PET-MAD-S v1.6.0 (83 atoms): 1,368 s on 8 vCPUs (AMD EPYC).", "search for a cluster's structures on the learned potential PET-OMat-S v1.0.0 (83 atoms): 788 s on 8 vCPUs (AMD EPYC).", "r²SCAN+rVV10 points of a first look at a cluster, in the DFT code, 4 runs (83 atoms): 101 to 146 s each on 8 vCPUs (AMD EPYC).", "r²SCAN+rVV10 points of a first look at a cluster (first steps chosen on PET-MAD-S v1.6.0, corrected to them), in the DFT code, 3 runs (83 atoms): 108 to 262 s each on 8 vCPUs (AMD EPYC).", "r²SCAN+rVV10 points of a first look at a cluster (first steps chosen on PET-OMat-S v1.0.0, corrected to them), in the DFT code, 2 runs (83 atoms): 124 to 263 s each on 8 vCPUs (AMD EPYC).", "r²SCAN+rVV10 points that relax a cluster (first steps chosen on PET-OMat-S v1.0.0, corrected to them), in the DFT code (83 atoms): 60 s on 8 vCPUs (AMD EPYC).", "r²SCAN+rVV10 points that relax a cluster (first steps chosen on PET-MAD-S v1.6.0, corrected to them), in the DFT code, 2 runs (83 atoms): 183 to 308 s each on 8 vCPUs (AMD EPYC).", "r²SCAN+rVV10 points that relax a cluster, with the search for lower states (first steps chosen on PET-OMat-S v1.0.0, corrected to them), in the DFT code (83 atoms): 786 s on 16 vCPUs (Intel Xeon).", "PBEsol points that relax a cluster, with the search for lower states (first steps chosen on PET-OMat-S v1.0.0, corrected to them), in the DFT code (83 atoms): 195 s on 16 vCPUs (AMD EPYC).", "rev-vdW-DF2 points that relax a cluster, with the search for lower states (first steps chosen on PET-OMat-S v1.0.0, corrected to them), in the DFT code (83 atoms): 238 s on 16 vCPUs (AMD EPYC).", "r²SCAN+rVV10 single points of a cluster lifted off its slab, with the search for lower states, in the DFT code (3 atoms): 797 s on 8 vCPUs (AMD EPYC)."]}